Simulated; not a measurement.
{"material": "Fd-3m NdMg₂(100) on I-42m Cu₂CdSiTe₄(001)", "family": "metals on semiconductors and insulators", "design": {"substrate": "Cu2CdSiTe4", "film": "NdMg2", "fit": 1}, "method": "One abrupt interface between two stoichiometric slabs in vacuum, at 0 K, with the film strained to the substrate. Indices are on the axes of each space group's standard setting. Each crystal was relaxed beforehand in r²SCAN+rVV10 in VASP. The learned potential PET-MAD ranked its faces and endings, and with D3 chose the arrangement, and but for magnetic metals and some other magnets set the film's thinning and inner displacements and each slab's far face, which DFT holds as they are. r²SCAN+rVV10 in our DFT code (PAW, 480 eV, dipole correction) relaxed up to 6 Å on each side of the interface, and the same atoms of each slab alone, for up to three pairs of endings. The values are those of the pair with the highest work of separation less the cost of its two cuts, which is the potential's less what the bare slabs gain in DFT. Band edges are those of the unstrained bulk crystals in HSE06, plus any spin–orbit shift from r²SCAN in VASP, lined up by the atoms' potentials in each slab's middle, and followed to the interface along any field there.", "check_against_measurements": {"summary": "The barriers were compared with published measurements on 249 pairs, whatever face was measured and with a pair's two barriers related by its measured gap, and were 0.45 eV off for electrons and 0.53 for holes (root mean square), with the largest misses on wide gaps. Their differences between two substrates under one metal beat predicting none, though for electrons only narrowly without the gaps of over 5 eV, but those between two metals on one substrate didn't: they were 0.44 eV off against 0.38, though 70% of those measured at 0.2 eV or more had the right sign. The works were compared with those of 62 pairs, mostly from liquid drops on ceramics or glass and then raised by 28% (the median by which the solid metals' calculated surface energies exceed their liquids' measured surface tensions), and were 0.76 J/m² too high on average, most of all on nitrides, SiC and diamond, and their differences were worse than predicting none (1.04 against 0.54 J/m²). The dipole is unchecked. Where two metals' barriers were calculated to differ by 0.65 eV or more, the measured difference was typically a third of that, so a ranking of metals is the calculation's, and may not hold in real contacts. The 25 electron barriers that were calculated at 0.6 eV or less, with 1.5 eV or more for holes, were 0.5 eV too low on average. About a fifth of the library was added after this comparison: most of its magnets, ordered alloys and semimetals, every crystal of over 24 atoms, and those with Pr, Nd or a noble gas. Eleven electron barriers with those metals, seven of them Cr's, were then 0.77 eV off, or 0.43 without Cr on BN, which was 2.2 eV too low. Three more were stopped unfinished.", "properties": {"electron barrier": {"bar": "missed, with an error in a change of substrate of 0.63 eV, against a bar of 0.40 and 1.31 for predicting no change", "least_change_taken_as_resolved": "0.65 eV"}, "hole barrier": {"bar": "missed, with an error in a change of substrate of 0.80 eV, against a bar of 0.40 and 1.71 for predicting no change", "least_change_taken_as_resolved": "0.8 eV"}}, "failed": {"a barrier's change between two metals on one substrate": "an error of 0.44 eV, against a bar of 0.40 and 0.38 for predicting no change", "work of separation": "an error in a change of 1.04 J/m², against a bar of 0.45 and 0.54 for predicting no change"}}, "warnings": ["The 4f electrons of Nd are held in the core, as for a trivalent atom, by pslibrary's PAW files with an added f projector that was set by agreement with VASP.", "Nothing tests how far the two crystals would react in time, or whether this interface could be grown. Other faces, endings or oxygen contents can give very different values."], "caution": "Some of these results are doubtful; see the notes after them.", "substrate": {"formula": "Cu2CdSiTe4", "space_group": "I-42m", "lattice_lengths_A": [6.119, 6.119, 11.788], "face": "(001)", "cells_in_the_ending": 1, "outer_planes_before_relaxing": "Cu, Te₂ at 1.4 Å, CdSi at 2.9 Å (the cut goes through a plane of Cu₂, and leaves it partly filled, with Cu)", "on_the_relaxed_bare_face": "each element's outermost atom lies at a depth of 0.0 Å for Cu, 0.0 Å for Te, 1.6 Å for Cd and 1.7 Å for Si", "hse06_gap_eV": 1.14, "r2scan_rvv10_gap_without_spin_orbit_coupling_eV": 0.75, "spin_orbit_coupling_included": true, "bare_ionisation_energy_eV": 4.86, "bare_electron_affinity_eV": 3.72}, "film": {"formula": "NdMg2", "space_group": "Fd-3m", "lattice_lengths_A": [8.653, 8.653, 8.653], "face": "(100)", "cells_in_the_ending": 1, "outer_planes_before_relaxing": "Nd, Mg₂ at 1.1 Å, Nd at 2.2 Å", "on_the_relaxed_bare_face": "each element's outermost atom lies at a depth of 0.0 Å for Nd and 0.7 Å for Mg", "note": "The lattice lengths are the unstrained crystal's, and the bare levels the strained film's.", "bare_work_function_eV": 3.07}, "fit": "1 cell of NdMg₂(100) on 1 of Cu₂CdSiTe₄(001), with [01-1] along [100], in 37.4 Å² and 50 atoms; the film is strained by +0.0% and +0.0% in the plane and +0.1% along its normal", "values": {"electron_barrier_eV": 0.96, "hole_barrier_eV": 0.18, "work_of_separation_J_per_m2": 2.2, "shortest_distance_across_A": 2.83, "interface_dipole_eV": -1.6}, "standard_errors": {"electron_barrier_eV": 0.2, "hole_barrier_eV": 0.2, "interface_dipole_eV": 0.2}, "definitions": {"electron_barrier_eV": "The substrate's conduction edge less the Fermi level.", "hole_barrier_eV": "The Fermi level less the substrate's valence edge.", "work_of_separation_J_per_m2": "The energy to part the interface into two relaxed slabs, with the film still strained.", "shortest_distance_across_A": "The shortest distance between an atom of the substrate and one of the film.", "interface_dipole_eV": "How far joining raises the film's levels against the substrate's, from where a common vacuum level puts them.", "standard_errors": "Rough allowances for tied endings, a field in a slab, charge in r²SCAN's bands or a semimetal's gap on the k-mesh. They aren't statistical, and leave out the method's own error."}, "search": ["the learned potential PET-MAD, with D3's dispersion, relaxed 48 placings of 3 pairs of endings, and has a work of separation of 2.27 J/m² for this one", "Cu₂CdSiTe₄ ends, before relaxing and in one cell of its face, in Cu, Te₂ at 1.4 Å, CdSi at 2.9 Å (the cut goes through a plane of Cu₂, and leaves it partly filled, with Cu)", "NdMg₂ ends, before relaxing and in one cell of its face, in Nd, Mg₂ at 1.1 Å, Nd at 2.2 Å", "the potential has no spin, and was given La in place of Nd"], "other_endings": ["in the same DFT with NdMg₂ ending in Mg, Nd at 1.1 Å, Mg₂ at 2.2 Å (the cut goes through a plane of Mg₂, and leaves it partly filled, with Mg), which ranks 0.40 J/m² behind: electron barrier 0.99 eV, hole barrier 0.15 eV, dipole −1.45 eV and work of separation 1.87 J/m², with a bare work function of 3.26 eV for NdMg₂ and Mg–Cu nearest across (its joined cell's furthest atom, of Te, moved 2.59 Å; less sure, for charge in r²SCAN's own bands, a rearranged joined cell, a rearranged bare slab and the start of a reaction or of mixing)", "in the same DFT with NdMg₂ ending in Mg₂, Nd at 1.1 Å, Mg₂ at 2.2 Å, which ranks 0.73 J/m² behind: electron barrier 0.80 eV, hole barrier 0.34 eV, dipole −0.97 eV and work of separation 1.47 J/m², with a bare work function of 3.55 eV for NdMg₂ and Mg–Cu nearest across (its joined cell's furthest atom, of Cu, moved 2.76 Å; less sure, for a rearranged joined cell, a rearranged bare slab and the start of a reaction or of mixing)"], "bonding": "shortest distance across 2.83 Å (Mg–Cu, the film's atom first); contacts within 1.17 times their covalent radii and 0.7 Å of both atoms' shortest: Mg–Cu 5.3 per nm² at 2.83–3.17 Å, Mg–Te 10.7 per nm² at 2.85–3.08 Å, Nd–Te 13.4 per nm² at 3.05–3.26 Å, Nd–Si 2.7 per nm² at 3.08 Å, Nd–Cu 2.7 per nm² at 3.10 Å", "structure": {"cell_A": [[6.119, 0.0, 0.0], [0.0, 6.119, 0.0], [0.0, 0.0, 48.0]], "symbols": "Cu Te Te Cd Si Te Te Cu Cu Te Te Cd Si Te Te Cu Cu Te Te Cd Si Te Te Cu Cu Te Te Cd Si Te Te Cu Mg Mg Nd Mg Mg Nd Mg Mg Nd Mg Mg Nd Mg Mg Nd Mg Mg Nd", "substrate_atoms": 32, "positions_from_the_learned_potential_A": [[3.05, 0.03, 6.9], [1.2, 4.6, 6.9], [4.94, 1.54, 6.9], [3.05, 3.06, 8.44], [6.12, 0.0, 8.54], [4.69, 4.71, 10.11], [1.42, 1.41, 10.11], [6.12, 3.06, 11.46], [3.06, 6.12, 11.46], [4.46, 1.65, 12.82], [1.65, 4.46, 12.82], [6.12, 6.12, 14.41], [3.06, 3.06, 14.41], [1.65, 1.65, 16.0], [4.46, 4.46, 16.0], [3.06, 6.12, 17.35], [6.12, 3.06, 17.35], [1.4, 4.71, 18.71], [4.71, 1.4, 18.71], [3.06, 3.06, 20.3], [6.12, 6.12, 20.3], [4.71, 4.71, 21.89], [1.4, 1.4, 21.89], [6.12, 3.06, 23.25], [3.06, 6.12, 23.25], [4.48, 1.65, 24.56], [1.62, 4.48, 24.66], [0.81, 0.84, 25.95], [2.78, 2.74, 26.23], [4.55, 0.3, 27.94], [1.5, 4.41, 28.65], [1.88, 1.75, 28.26], [4.64, 4.88, 41.1], [4.64, 1.84, 41.1], [1.58, 3.36, 40.08], [0.07, 0.3, 39.02], [3.09, 0.3, 39.02], [4.63, 3.36, 38.04], [1.58, 1.83, 36.85], [1.58, 4.89, 36.85], [4.64, 0.3, 35.75], [3.11, 3.36, 34.66], [0.05, 3.36, 34.66], [1.56, 0.32, 33.6], [4.64, 4.84, 32.41], [4.64, 1.79, 32.45], [1.57, 3.17, 31.5], [0.11, 0.34, 30.27], [3.02, 0.27, 30.35], [4.61, 3.32, 28.71]], "relaxed_positions_A": [[3.05, 0.03, 6.9], [1.2, 4.6, 6.9], [4.94, 1.54, 6.9], [3.05, 3.06, 8.44], [6.12, 0.0, 8.54], [4.69, 4.71, 10.11], [1.42, 1.41, 10.11], [6.12, 3.06, 11.46], [3.06, 6.12, 11.46], [4.46, 1.65, 12.82], [1.65, 4.46, 12.82], [6.12, 6.12, 14.41], [3.06, 3.06, 14.41], [1.65, 1.65, 16.0], [4.46, 4.46, 16.0], [3.06, 6.12, 17.35], [6.12, 3.06, 17.35], [1.4, 4.71, 18.71], [4.71, 1.4, 18.71], [3.06, 3.06, 20.3], [6.12, 6.12, 20.3], [4.71, 4.71, 21.89], [1.4, 1.4, 21.89], [6.12, 3.06, 23.25], [3.06, 6.12, 23.25], [4.48, 1.64, 24.56], [1.63, 4.48, 24.68], [0.88, 0.9, 25.9], [2.89, 2.83, 26.25], [4.49, 0.35, 28.01], [1.41, 4.35, 28.7], [1.96, 1.72, 28.21], [4.57, 4.85, 41.16], [4.56, 1.8, 41.16], [1.51, 3.32, 40.13], [-0.01, 0.27, 39.08], [3.02, 0.26, 39.08], [4.56, 3.33, 38.09], [1.51, 1.8, 36.91], [1.5, 4.85, 36.91], [4.56, 0.27, 35.8], [3.03, 3.32, 34.72], [-0.03, 3.32, 34.72], [1.49, 0.22, 33.64], [4.56, 4.82, 32.48], [4.57, 1.79, 32.53], [1.51, 3.22, 31.53], [0.04, 0.34, 30.32], [2.96, 0.26, 30.42], [4.52, 3.38, 28.81]], "largest_force_eV_per_A": 0.067}, "notes_on_the_results": {"known_limit": "Against measurements of liquid metals on crystals with a gap, this method's works of separation did worse than predicting no change. They are those of ideal, clean faces, and can be many times the measured ones, above all on diamond, SiC and nitrides. Our DFT code often warns that a k-mesh, which is shifted off Γ, lacks the crystal's symmetry. For 107 bulk crystals with that warning, the HSE06 gaps were within 0.1 eV of VASP's. Its effect on the slabs is untested. ", "warnings": ["Cu₂CdSiTe₄'s bare levels, and so the dipole, are those of its partly filled plane, and may be far from a real surface's. So may the line-up, where the crystals hardly bond.", "The Fermi level has reached r²SCAN's own valence band, whose carriers hold it back, so the barriers are less sure. The edges are read just behind the relaxed atoms.", "The joined cell has rearranged, moving an atom of Te in Cu₂CdSiTe₄ by 3.2 Å, and another search could end elsewhere.", "The crystals have begun to react or mix, and the values include that. These atoms have lost at least half of their shortest bonds to their own crystal, and are bonded to the other: 1 Te of Cu₂CdSiTe₄ (from Cd to Mg).", "Alone, the slab of Cu₂CdSiTe₄ has rearranged, moving an atom of Cu by 1.3 Å. Its bare levels are that slab's, and the work is measured against it."]}, "run_times": ["structure search with the learned potential PET-MAD and D3 (50 atoms): 231 s on 16 vCPUs (AMD EPYC).", "r²SCAN+rVV10 potentials and edges of a bulk crystal in our DFT code (8 atoms): 8 s on 16 vCPUs (AMD EPYC).", "HSE06 band edges of a bulk crystal in our DFT code (8 atoms): 15 s on 16 vCPUs (AMD EPYC).", "r²SCAN+rVV10 relaxation of a slab in our DFT code, 7 runs (18 to 50 atoms): 36 to 415 s each on 16 vCPUs (Intel Xeon).", "r²SCAN+rVV10 single point of a slab in our DFT code, 7 runs (18 to 50 atoms): 31 to 281 s each on 16 vCPUs (Intel Xeon)."]}